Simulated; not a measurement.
{"formula": "Hf2NiAg3", "space_group": "P4mm", "property": "orbital make-up of the electronic states", "method": {"name": "r²SCAN, with Löwdin's projections of the states", "program": "our DFT code", "known_error": "In our tests on 61 crystals, our DFT code and VASP agreed within 0.05 eV on a centre and 1 point on a share nine times in ten, but another choice of orbitals often changes a share by 10 to 60% of itself, and typically moves a centre by 0.1 eV, or by 0.3 for an early metal's d and 0.7 for a metal's p."}, "notes": ["Our DFT code projects the states on free atoms' orbitals, made orthogonal by Löwdin's method, and our own script averages over energy, so counts and shares are approximate.", "A shell's centre is the mean energy of the middle 80% of its filled states, over all its element's atoms, and its marks are the means around their 10% and 90% points. Its count includes its share of the bonds, so a formally empty shell has one too.", "Energies are from the Fermi level, and states are counted down to −12 eV, or −17 for Hf 5d. A shell may have gaps between its marks, so its centre is a mean and needn't be a level. Weight in a distant band can pull a mark far out, and the centre too.", "Densities of states are of both spins, and are converged to about 5%, except beside narrow peaks and in dips. Those at the Fermi level are averaged over about 0.1 eV, so beside a steep edge they take in its tail.", "The rest of the states lies in shells that aren't named, such as most elements' outer s, or in no orbital, as between the atoms. Most metals' empty p shells aren't projected on, so their neighbours' counts and shares take in part of that weight.", "These states are calculated without spin–orbit coupling, which would split Hf 5d.", "The remaining notes are on the crystal's structure and ground state.", "r²SCAN can give a metal moments that are too large, or that the real one lacks, and can choose the wrong order."], "caution": "The crystal's structure or ground state is in some doubt; see the notes after the results.", "structure": {"cell": {"a": 3.425, "c": 8.827}, "sites": [["Hf", "1a", 0, 0, 0], ["Hf", "1b", 0.5, 0.5, 0.4733], ["Ni", "1a", 0, 0, 0.3332], ["Ag", "1a", 0, 0, 0.6558], ["Ag", "1b", 0.5, 0.5, 0.1692], ["Ag", "1b", 0.5, 0.5, 0.8205]], "relaxed_in": "r²SCAN", "starting_structure": "a guess, made by putting other elements into a known structure and scaling its cell"}, "values": {"filled_shells": {"Hf 5d": {"electrons_per_atom": 3.2, "centre_eV": -2.55, "lower_mark_eV": -6.2, "upper_mark_eV": -0.5}, "Ni 3d": {"electrons_per_atom": 8.9, "centre_eV": -1.93, "lower_mark_eV": -2.8, "upper_mark_eV": -1.2}, "Ag 4d": {"electrons_per_atom": 9.7, "centre_eV": -5.7, "lower_mark_eV": -6.6, "upper_mark_eV": -4.4}}, "states_at_the_fermi_level_per_eV_per_atom": 0.24, "mean_states_per_eV_per_atom_in_ranges_from_the_fermi_level": {"−1.5 to 0 eV": 0.55, "−0.3 to 0 eV": 0.39, "0 to 0.3 eV": 0.24, "0 to 1.5 eV": 0.55}, "shares_at_the_fermi_level_percent": {"Hf 5d": 59, "Ni 3d": 13, "Ag 4d": 5, "the rest": 23}, "states_at_the_fermi_level_per_eV_per_atom_of_its_element": {"Hf 5d": 0.43, "Ni 3d": 0.18, "Ag 4d": 0.024}}, "ground_state": {"method": "r²SCAN", "program": "our DFT code", "energy_above_hull_meV_per_atom": 107, "magnetic_order": "antiferromagnetic", "kind_of_order_is_decided_in_this_method": false}, "notes_on_the_results": {"notes": ["Within 1.5 eV of the Fermi level the density of states, per eV and atom and averaged over about 0.1 eV, is highest (1.22) at the upper end of that range. Within 1.5 eV of the Fermi level it is lowest (0.22) at +0.05 eV.", "The remaining notes are on the crystal's structure and ground state.", "The magnetic order is undecided, since the lowest states are too close to rank with confidence."]}, "run_times": {"this_property": ["Our DFT code, r²SCAN single point with density of states (12 atoms, 300 k-points, 1,444-point k-mesh for the density of states, spin-polarised): 2.6 min on 16 vCPUs (AMD EPYC)."]}}